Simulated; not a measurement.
{"series": "Single impacts of Ar at 15 eV on a rearranged form of amorphous SiO₂ with F, along the normal", "what_changes": "the aim", "about": "These values are gathered from the members' own records, and the series may have further members that aren't given here. A pair of members is compared in the methods that have both. The methods disagree on it if two put it in opposite orders, each by more than any stated margin, and it's otherwise too close to tell if one is within that margin. Signs are counted likewise. A percentage is null where the mean size is within the margin. Agreement between methods doesn't show that they're right.", "quantities": [{"quantity": "the share of its energy that the projectile takes away, in %", "methods_and_checks": ["Each value is from one trajectory of a neutral atom into a slab at rest, by Born–Oppenheimer dynamics in VASP in the functional that is named. It hasn't been checked against measurements. The periodic cells are small, which can change what leaves and the damage. Such cells were tested against much larger ones with Ar, on a learned potential. Where either cell lost an atom off its top, both lost as many in about 70%. The counts of broken bonds differed by 28% of their mean. Bonds are judged by distance."], "members": [{"member": "a point 0.1 Å from the highest Si atom", "note": "In r²SCAN: The Ar is reflected, and keeps 1.71 eV (11.4% of its energy). Nothing else leaves within 310 fs. No bond is left broken or new. Its own record lists a doubt.", "r²SCAN": 11.4}, {"member": "a point 0.1 Å from the highest atom, which is F", "note": "In r²SCAN: The Ar hasn't left by the end, when it's 2.7 Å beneath the host's top, with 0.1 eV of kinetic energy. Once relaxed it lies 1.5 Å beneath the host's top, 3.39 Å from the nearest F. Nothing leaves within 702 fs. Once relaxed, atoms of the slab that have moved by over 1 Å: 1 Si, 3 O and 1 F (the deepest began 4.6 Å beneath the host's top). The furthest move is 5.69 Å. Bonds between its remaining atoms that are broken: 1 Si–F. New ones: 1 Si–F and 1 Si–O (1.63 to 1.82 Å). Its own record lists a doubt.", "RPBE": 3.5}, {"member": "a point 0.1 Å from the middle of the widest gap between the top atoms", "note": "In r²SCAN: The Ar is reflected, and keeps 0.40 eV (2.6% of its energy). Nothing else leaves within 621 fs. No bond is left broken or new. Its own record lists a doubt.", "r²SCAN": 2.6}, {"member": "point 1 of an evenly scattered sequence", "note": "In r²SCAN: The Ar is reflected, and keeps 0.39 eV (2.6% of its energy). Nothing else leaves within 695 fs. Once relaxed, atoms of the slab that have moved by over 1 Å: 1 F (it began 1.4 Å beneath the host's top). The furthest move is 4.02 Å. Bonds between its remaining atoms that are broken: none. New ones: none. Its own record lists a doubt.", "r²SCAN": 2.6}]}, {"quantity": "the projectile's greatest depth beneath the host's highest atom, in Å", "methods_and_checks": ["Each value is from one trajectory of a neutral atom into a slab at rest, by Born–Oppenheimer dynamics in VASP in the functional that is named. It hasn't been checked against measurements."], "members": [{"member": "a point 0.1 Å from the highest Si atom", "note": "Its own record lists a doubt.", "r²SCAN": -1.19}, {"member": "a point 0.1 Å from the highest atom, which is F", "note": "Its own record lists a doubt.", "r²SCAN": 2.87, "PBEsol": 2.21, "RPBE": -0.84}, {"member": "a point 0.1 Å from the middle of the widest gap between the top atoms", "note": "Its own record lists a doubt.", "r²SCAN": 2.46}, {"member": "point 1 of an evenly scattered sequence", "note": "Its own record lists a doubt.", "r²SCAN": 1.11}]}, {"quantity": "the greatest kinetic energy of any of the slab's atoms, in eV", "methods_and_checks": ["Each value is from one trajectory of a neutral atom into a slab at rest, by Born–Oppenheimer dynamics in VASP in the functional that is named. It hasn't been checked against measurements."], "members": [{"member": "a point 0.1 Å from the highest Si atom", "note": "Its own record lists a doubt.", "r²SCAN": 6.76}, {"member": "a point 0.1 Å from the highest atom, which is F", "note": "Its own record lists a doubt.", "r²SCAN": 7.05, "PBEsol": 8.47, "RPBE": 8.61}, {"member": "a point 0.1 Å from the middle of the widest gap between the top atoms", "note": "Its own record lists a doubt.", "r²SCAN": 2.4}, {"member": "point 1 of an evenly scattered sequence", "note": "Its own record lists a doubt.", "r²SCAN": 8.81}]}, {"quantity": "the potential energy at the step with the greatest force on the projectile, in eV", "methods_and_checks": ["Single points in VASP on structures from one r²SCAN trajectory for each member, counted from the slab at rest and the projectile far away. All the methods share those structures, and what an impact leaves is partly chance, so their agreement doesn't make a jump between members a trend. No such energy has been checked against a measurement."], "members": [{"member": "a point 0.1 Å from the highest Si atom", "note": "Its own record lists a doubt.", "r²SCAN": 4.57, "r²SCAN+rVV10": 4.49, "PBEsol": 4.26, "RPBE": 4.86}, {"member": "a point 0.1 Å from the highest atom, which is F", "note": "Its own record lists a doubt.", "r²SCAN": 6.39, "r²SCAN+rVV10": 6.34, "PBEsol": 6.09, "RPBE": 6.67}, {"member": "a point 0.1 Å from the middle of the widest gap between the top atoms", "note": "Its own record lists a doubt.", "r²SCAN": 7.77, "r²SCAN+rVV10": 7.52, "PBEsol": 7.24, "RPBE": 8.25, "HSE06": 7.87}, {"member": "point 1 of an evenly scattered sequence", "note": "Its own record lists a doubt.", "r²SCAN": 5.43, "r²SCAN+rVV10": 5.32, "PBEsol": 5.09, "RPBE": 5.74}], "agreement": {"margin": 0.2, "all methods": {"on_each_member's_sign": {"agree": 4, "disagree": 0}, "on_each_pair's_order": {"agree": 6, "disagree": 0}}, "r²SCAN+rVV10 against r²SCAN": {"on_each_member's_sign": {"agree": 4, "disagree": 0}, "on_each_pair's_order": {"agree": 6, "disagree": 0}, "mean_difference": -0.122, "mean_absolute_difference_as_percent_of_the_mean_size": 2.0, "mean_absolute_difference_in_changes_between_members_as_percent_of_their_mean_size": 6.0}, "PBEsol against r²SCAN": {"on_each_member's_sign": {"agree": 4, "disagree": 0}, "on_each_pair's_order": {"agree": 6, "disagree": 0}, "mean_difference": -0.37, "mean_absolute_difference_as_percent_of_the_mean_size": 6.1, "mean_absolute_difference_in_changes_between_members_as_percent_of_their_mean_size": 6.8}, "RPBE against r²SCAN": {"on_each_member's_sign": {"agree": 4, "disagree": 0}, "on_each_pair's_order": {"agree": 6, "disagree": 0}, "mean_difference": 0.34, "mean_absolute_difference_as_percent_of_the_mean_size": 5.6, "mean_absolute_difference_in_changes_between_members_as_percent_of_their_mean_size": 5.9}}}, {"quantity": "the lasting energy of the relaxed slab and of all that left it, in eV", "methods_and_checks": ["Single points in VASP on structures from one r²SCAN trajectory for each member, counted from the slab at rest and the projectile far away. All the methods share those structures, and what an impact leaves is partly chance, so their agreement doesn't make a jump between members a trend. No such energy has been checked against a measurement. The periodic cells are small, which can change what leaves and the damage. Such cells were tested against much larger ones with Ar, on a learned potential. Where either cell lost an atom off its top, both lost as many in about 70%. The counts of broken bonds differed by 28% of their mean. Bonds are judged by distance."], "members": [{"member": "a point 0.1 Å from the highest Si atom", "note": "No bond is left broken or new. Its own record lists a doubt."}, {"member": "a point 0.1 Å from the highest atom, which is F", "note": "Its own record lists a doubt.", "r²SCAN": 3.82, "r²SCAN+rVV10": 3.68, "PBEsol": 3.42, "RPBE": 3.36}, {"member": "a point 0.1 Å from the middle of the widest gap between the top atoms", "note": "No bond is left broken or new. Its own record lists a doubt."}, {"member": "point 1 of an evenly scattered sequence", "note": "Its own record lists a doubt.", "r²SCAN": 0.96, "r²SCAN+rVV10": 0.97, "PBEsol": 0.86, "RPBE": 0.88}], "agreement": {"margin": 0.3, "all methods": {"on_each_member's_sign": {"agree": 2, "disagree": 0}, "on_each_pair's_order": {"agree": 1, "disagree": 0}}, "r²SCAN+rVV10 against r²SCAN": {"on_each_member's_sign": {"agree": 2, "disagree": 0}, "on_each_pair's_order": {"agree": 1, "disagree": 0}, "mean_difference": -0.065, "mean_absolute_difference_as_percent_of_the_mean_size": 3.1, "mean_absolute_difference_in_changes_between_members_as_percent_of_their_mean_size": 5.2}, "PBEsol against r²SCAN": {"on_each_member's_sign": {"agree": 2, "disagree": 0}, "on_each_pair's_order": {"agree": 1, "disagree": 0}, "mean_difference": -0.25, "mean_absolute_difference_as_percent_of_the_mean_size": 10.5, "mean_absolute_difference_in_changes_between_members_as_percent_of_their_mean_size": 10.5}, "RPBE against r²SCAN": {"on_each_member's_sign": {"agree": 2, "disagree": 0}, "on_each_pair's_order": {"agree": 1, "disagree": 0}, "mean_difference": -0.27, "mean_absolute_difference_as_percent_of_the_mean_size": 11.3, "mean_absolute_difference_in_changes_between_members_as_percent_of_their_mean_size": 13.3}}}]}